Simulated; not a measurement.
{"material": "I4/mcm Mo₅Si₃(110) on Fm-3m HfO₂(110)", "family": "metals on semiconductors and insulators", "design": {"substrate": "HfO2 Fm-3m", "film": "Mo5Si3", "fit": 1}, "method": "One abrupt interface between two stoichiometric slabs in vacuum, at 0 K, with the film strained to the substrate. Indices are on the axes of each space group's standard setting. Each crystal was relaxed beforehand in r²SCAN+rVV10 in VASP. The learned potential PET-MAD ranked its faces and endings, and with D3 chose the arrangement, and but for magnetic metals and some other magnets set the film's thinning and inner displacements and each slab's far face, which DFT holds as they are. r²SCAN+rVV10 in our DFT code (PAW, 480 eV, dipole correction) relaxed up to 6 Å on each side of the interface, and the same atoms of each slab alone, for up to three pairs of endings. The values are those of the pair with the highest work of separation less the cost of its two cuts, which is the potential's less what the bare slabs gain in DFT. Band edges are those of the unstrained bulk crystals in HSE06, plus any spin–orbit shift from r²SCAN in VASP, lined up by the atoms' potentials in each slab's middle, and followed to the interface along any field there.", "check_against_measurements": {"summary": "The barriers were compared with published measurements on 249 pairs, whatever face was measured and with a pair's two barriers related by its measured gap, and were 0.45 eV off for electrons and 0.53 for holes (root mean square), with the largest misses on wide gaps. Their differences between two substrates under one metal beat predicting none, though for electrons only narrowly without the gaps of over 5 eV, but those between two metals on one substrate didn't: they were 0.44 eV off against 0.38, though 70% of those measured at 0.2 eV or more had the right sign. The works were compared with those of 62 pairs, mostly from liquid drops on ceramics or glass and then raised by 28% (the median by which the solid metals' calculated surface energies exceed their liquids' measured surface tensions), and were 0.76 J/m² too high on average, most of all on nitrides, SiC and diamond, and their differences were worse than predicting none (1.04 against 0.54 J/m²). The dipole is unchecked. Where two metals' barriers were calculated to differ by 0.65 eV or more, the measured difference was typically a third of that, so a ranking of metals is the calculation's, and may not hold in real contacts. The 25 electron barriers that were calculated at 0.6 eV or less, with 1.5 eV or more for holes, were 0.5 eV too low on average. About a fifth of the library was added after this comparison: most of its magnets, ordered alloys and semimetals, every crystal of over 24 atoms, and those with Pr, Nd or a noble gas. Eleven electron barriers with those metals, seven of them Cr's, were then 0.77 eV off, or 0.43 without Cr on BN, which was 2.2 eV too low. Three more were stopped unfinished.", "properties": {"electron barrier": {"bar": "missed, with an error in a change of substrate of 0.63 eV, against a bar of 0.40 and 1.31 for predicting no change", "least_change_taken_as_resolved": "0.65 eV"}, "hole barrier": {"bar": "missed, with an error in a change of substrate of 0.80 eV, against a bar of 0.40 and 1.71 for predicting no change", "least_change_taken_as_resolved": "0.8 eV"}}, "failed": {"a barrier's change between two metals on one substrate": "an error of 0.44 eV, against a bar of 0.40 and 0.38 for predicting no change", "work of separation": "an error in a change of 1.04 J/m², against a bar of 0.45 and 0.54 for predicting no change"}}, "known_limit": "Against measurements of liquid metals on crystals with a gap, this method's works of separation did worse than predicting no change. They are those of ideal, clean faces, and can be many times the measured ones, above all on diamond, SiC and nitrides. Our DFT code often warns that a k-mesh, which is shifted off Γ, lacks the crystal's symmetry. For 107 bulk crystals with that warning, the HSE06 gaps were within 0.1 eV of VASP's. Its effect on the slabs is untested.", "warnings": ["Nothing tests how far the two crystals would react in time, or whether this interface could be grown. Other faces, endings or oxygen contents can give very different values."], "substrate": {"formula": "HfO2", "space_group": "Fm-3m", "lattice_lengths_A": [5.038, 5.038, 5.038], "face": "(110)", "cells_in_the_ending": 1, "outer_planes_before_relaxing": "HfO₂, HfO₂ at 1.8 Å", "on_the_relaxed_bare_face": "each element's outermost atom lies at a depth of 0.0 Å for O and 0.3 Å for Hf", "hse06_gap_eV": 5.43, "r2scan_rvv10_gap_without_spin_orbit_coupling_eV": 4.29, "spin_orbit_coupling_included": true, "bare_ionisation_energy_eV": 6.61, "bare_electron_affinity_eV": 1.18}, "film": {"formula": "Mo5Si3", "space_group": "I4/mcm", "lattice_lengths_A": [9.634, 9.634, 4.892], "face": "(110)", "cells_in_the_ending": 1, "outer_planes_before_relaxing": "Mo₂Si, Mo₂ at 1.0 Å, Mo₂Si₂ at 2.4 Å", "on_the_relaxed_bare_face": "each element's outermost atom lies at a depth of 0.0 Å for Si and 0.2 Å for Mo", "note": "The lattice lengths are the unstrained crystal's, and the bare levels the strained film's.", "bare_work_function_eV": 4.41}, "fit": "2 cells of Mo₅Si₃(110) on 4 of HfO₂(110), with [001] along [001], in 71.8 Å² and 196 atoms; the film is strained by +4.6% and +3.0% in the plane and −2.5% along its normal", "values": {"electron_barrier_eV": 1.79, "hole_barrier_eV": 3.64, "work_of_separation_J_per_m2": 1.92, "shortest_distance_across_A": 2.08, "interface_dipole_eV": 1.44}, "standard_errors": {}, "definitions": {"electron_barrier_eV": "The substrate's conduction edge less the Fermi level.", "hole_barrier_eV": "The Fermi level less the substrate's valence edge.", "work_of_separation_J_per_m2": "The energy to part the interface into two relaxed slabs, with the film still strained.", "shortest_distance_across_A": "The shortest distance between an atom of the substrate and one of the film.", "interface_dipole_eV": "How far joining raises the film's levels against the substrate's, from where a common vacuum level puts them."}, "search": ["the learned potential PET-MAD, with D3's dispersion, relaxed 30 placings of 3 pairs of endings, and has a work of separation of 2.01 J/m² for this one", "HfO₂ ends, before relaxing and in one cell of its face, in HfO₂, HfO₂ at 1.8 Å", "Mo₅Si₃ ends, before relaxing and in one cell of its face, in Mo₂Si, Mo₂ at 1.0 Å, Mo₂Si₂ at 2.4 Å"], "other_endings": ["in the same DFT with Mo₅Si₃ ending in Si₂, Mo₂Si at 1.0 Å, Mo₂ at 2.0 Å, which ranks 0.48 J/m² behind: electron barrier 1.33 eV, hole barrier 4.10 eV, dipole +2.44 eV and work of separation 1.45 J/m², with a bare work function of 4.95 eV for Mo₅Si₃ and Si–O nearest across (its joined cell's furthest atom, of Hf, moved 0.20 Å)", "in the same DFT with Mo₅Si₃ ending in Si, Mo₂Si at 1.0 Å, Mo₂ at 2.0 Å (the cut goes through a plane of Si₂, and leaves it partly filled, with Si), which ranks 0.53 J/m² behind: electron barrier 1.61 eV, hole barrier 3.83 eV, dipole +2.02 eV and work of separation 1.51 J/m², with a bare work function of 4.80 eV for Mo₅Si₃ and Si–O nearest across (its joined cell's furthest atom, of O, moved 1.20 Å)"], "bonding": "shortest distance across 2.08 Å (Mo–O, the film's atom first); contacts within 1.17 times their covalent radii and 0.7 Å of both atoms' shortest: Mo–O 5.6 per nm² at 2.08 Å, Si–Hf 2.8 per nm² at 2.83 Å, Mo–Hf 5.6 per nm² at 3.77 Å", "structure": {"cell_A": [[0.0, 5.038, 0.0], [-14.249, 0.0, 0.0], [0.0, 0.0, 46.08]], "symbols": "Hf O O Hf O O Hf O O Hf O O Hf O O Hf O O Hf O O Hf O O Hf O O Hf O O Hf O O Hf O O Hf O O Hf O O Hf O O Hf O O Hf O O Hf O O Hf O O Hf O O Hf O O Hf O O Hf O O Hf O O Hf O O Hf O O Hf O O Hf O O Hf O O Hf O O Hf O O Hf O O Hf O O Hf O O Hf O O Hf O O Hf O O Hf O O Hf O O Hf O O Hf O O Hf O O Hf O O Hf O O Si Si Mo Mo Si Mo Mo Mo Mo Si Si Mo Mo Si Mo Mo Si Si Mo Mo Si Mo Mo Mo Mo Si Si Mo Mo Si Mo Mo Si Si Mo Mo Si Mo Mo Mo Mo Si Si Mo Mo Si Mo Mo Si Si Mo Mo Si Mo Mo Mo Mo Si Si Mo Mo Si Mo Mo", "substrate_atoms": 132, "positions_from_the_learned_potential_A": [[-7.12, 5.03, 7.07], [-8.91, 1.21, 6.82], [-8.91, 3.82, 6.81], [-8.9, 2.52, 8.47], [-7.12, 3.76, 8.64], [-10.69, 1.26, 8.64], [-10.69, 0.0, 10.49], [-8.91, 1.26, 10.42], [-8.91, 3.78, 10.42], [-8.91, 2.52, 12.21], [-10.69, 3.78, 12.21], [-7.12, 1.26, 12.21], [-10.69, 0.0, 13.99], [-8.91, 1.26, 13.99], [-8.91, 3.78, 13.99], [-8.91, 2.52, 15.77], [-10.69, 3.78, 15.77], [-10.69, 1.26, 15.77], [-10.69, 0.0, 17.55], [-8.91, 1.26, 17.55], [-8.91, 3.78, 17.55], [-8.91, 2.52, 19.33], [-10.69, 3.78, 19.33], [-10.69, 1.26, 19.33], [-10.69, 0.01, 21.03], [-8.97, 1.18, 21.12], [-8.81, 3.7, 21.17], [-8.9, 2.6, 22.93], [-10.69, 3.86, 22.78], [-10.69, 1.4, 23.12], [-10.69, 4.97, 24.56], [-8.86, 1.19, 25.19], [-8.9, 3.84, 24.53], [-3.56, 5.03, 7.07], [-5.34, 1.21, 6.82], [-5.34, 3.82, 6.81], [-5.34, 2.52, 8.47], [-3.56, 3.76, 8.64], [-7.12, 1.26, 8.64], [-7.13, 0.0, 10.49], [-5.34, 1.26, 10.42], [-5.34, 3.78, 10.42], [-5.34, 2.52, 12.21], [-7.12, 3.78, 12.21], [-3.56, 1.26, 12.21], [-7.12, 0.0, 13.99], [-5.34, 1.26, 13.99], [-5.34, 3.78, 13.99], [-5.34, 2.52, 15.77], [-7.12, 3.78, 15.77], [-7.12, 1.26, 15.77], [-7.12, 0.0, 17.55], [-5.34, 1.26, 17.55], [-5.34, 3.78, 17.55], [-5.34, 2.52, 19.33], [-7.12, 3.78, 19.33], [-7.12, 1.26, 19.33], [-7.13, 0.0, 21.08], [-5.45, 1.34, 21.18], [-5.28, 3.85, 21.12], [-5.36, 2.44, 22.93], [-6.94, 3.8, 22.98], [-7.31, 1.25, 22.99], [-7.13, 5.04, 24.69], [-5.35, 1.19, 24.53], [-5.4, 3.84, 25.18], [-14.25, 5.03, 7.07], [-1.78, 1.21, 6.82], [-1.78, 3.82, 6.81], [-1.78, 2.52, 8.47], [-14.25, 3.76, 8.64], [-3.56, 1.26, 8.64], [-3.56, 0.0, 10.49], [-1.78, 1.26, 10.42], [-1.78, 3.78, 10.42], [-1.78, 2.52, 12.21], [-3.56, 3.78, 12.21], [-0.0, 1.26, 12.21], [-3.56, 0.0, 13.99], [-1.78, 1.26, 13.99], [-1.78, 3.78, 13.99], [-1.78, 2.52, 15.77], [-3.56, 3.78, 15.77], [-3.56, 1.26, 15.77], [-3.56, 0.0, 17.55], [-1.78, 1.26, 17.55], [-1.78, 3.78, 17.55], [-1.78, 2.52, 19.33], [-3.56, 3.78, 19.33], [-3.56, 1.26, 19.33], [-3.56, 5.03, 21.03], [-1.68, 1.34, 21.18], [-1.85, 3.86, 21.12], [-1.77, 2.44, 22.93], [-3.56, 3.64, 23.13], [-3.56, 1.17, 22.78], [-3.56, 0.07, 24.56], [-1.77, 1.19, 24.53], [-1.73, 3.85, 25.18], [-10.69, 5.03, 7.07], [-12.47, 1.21, 6.82], [-12.47, 3.82, 6.81], [-12.47, 2.52, 8.47], [-10.69, 3.76, 8.64], [-14.25, 1.26, 8.64], [-0.0, 0.0, 10.49], [-12.47, 1.26, 10.42], [-12.47, 3.78, 10.42], [-12.47, 2.52, 12.21], [0.0, 3.78, 12.21], [-10.69, 1.26, 12.21], [0.0, 0.0, 13.99], [-12.47, 1.26, 13.99], [-12.47, 3.78, 13.99], [-12.47, 2.52, 15.77], [0.0, 3.78, 15.77], [0.0, 1.26, 15.77], [0.0, 0.0, 17.55], [-12.47, 1.26, 17.55], [-12.47, 3.78, 17.55], [-12.47, 2.52, 19.33], [0.0, 3.78, 19.33], [0.0, 1.26, 19.33], [-0.0, 0.0, 21.08], [-12.41, 1.19, 21.12], [-12.57, 3.7, 21.17], [-12.48, 2.6, 22.92], [-0.18, 3.79, 22.99], [-14.06, 1.24, 22.99], [-0.0, 5.04, 24.69], [-12.51, 1.19, 25.19], [-12.48, 3.84, 24.53], [-14.24, 5.03, 39.27], [-0.0, 2.51, 39.26], [-2.17, 1.24, 38.32], [-4.96, 1.25, 38.31], [-3.56, 3.77, 38.3], [-5.99, 3.77, 37.35], [-1.13, 3.77, 37.36], [-3.56, 2.51, 35.99], [-3.56, 5.03, 35.99], [-1.18, 1.25, 36.01], [-5.95, 1.24, 36.01], [-1.06, 3.77, 34.69], [-6.06, 3.77, 34.69], [-3.56, 3.77, 33.77], [-5.01, 1.24, 33.66], [-2.12, 1.25, 33.67], [-0.0, 2.51, 32.69], [-0.0, 5.03, 32.69], [-2.1, 3.76, 31.72], [-5.03, 3.76, 31.72], [-3.56, 1.22, 31.66], [-6.05, 1.24, 30.63], [-1.08, 1.24, 30.63], [-3.56, 5.0, 29.44], [-3.56, 2.48, 29.45], [-1.19, 3.74, 29.35], [-5.94, 3.75, 29.35], [-1.1, 1.21, 28.1], [-6.02, 1.22, 28.1], [-3.56, 1.23, 27.18], [-4.85, 3.75, 27.11], [-2.29, 3.75, 27.11], [-7.12, 2.51, 39.27], [-7.13, 5.03, 39.26], [-9.29, 3.76, 38.32], [-12.08, 3.77, 38.31], [-10.69, 1.25, 38.3], [-13.12, 1.25, 37.35], [-8.26, 1.25, 37.36], [-10.69, 5.02, 35.99], [-10.69, 2.51, 35.99], [-8.3, 3.77, 36.01], [-13.08, 3.76, 36.01], [-8.19, 1.25, 34.69], [-13.19, 1.25, 34.69], [-10.69, 1.25, 33.77], [-12.13, 3.76, 33.66], [-9.25, 3.77, 33.67], [-7.13, 5.03, 32.69], [-7.13, 2.51, 32.69], [-9.22, 1.26, 31.72], [-12.15, 1.26, 31.72], [-10.69, 3.79, 31.66], [-13.18, 3.78, 30.63], [-8.2, 3.78, 30.63], [-10.69, 2.53, 29.44], [-10.69, 0.01, 29.44], [-8.31, 1.27, 29.36], [-13.06, 1.27, 29.36], [-8.22, 3.81, 28.1], [-13.15, 3.82, 28.1], [-10.68, 3.79, 27.18], [-11.97, 1.27, 27.12], [-9.41, 1.27, 27.12]], "relaxed_positions_A": [[-7.12, 5.03, 7.07], [-8.91, 1.21, 6.82], [-8.91, 3.82, 6.81], [-8.9, 2.52, 8.47], [-7.12, 3.76, 8.64], [-10.69, 1.26, 8.64], [-10.69, 0.0, 10.49], [-8.91, 1.26, 10.42], [-8.91, 3.78, 10.42], [-8.91, 2.52, 12.21], [-10.69, 3.78, 12.21], [-7.12, 1.26, 12.21], [-10.69, 0.0, 13.99], [-8.91, 1.26, 13.99], [-8.91, 3.78, 13.99], [-8.91, 2.52, 15.77], [-10.69, 3.78, 15.77], [-10.69, 1.26, 15.77], [-10.69, 0.0, 17.55], [-8.91, 1.26, 17.55], [-8.91, 3.78, 17.55], [-8.91, 2.52, 19.33], [-10.69, 3.78, 19.33], [-10.69, 1.26, 19.33], [-10.69, 0.01, 21.07], [-8.95, 1.18, 21.08], [-8.82, 3.69, 21.16], [-8.9, 2.56, 22.98], [-10.69, 3.79, 22.79], [-10.69, 1.32, 22.98], [-10.69, 5.0, 24.51], [-8.87, 1.28, 24.97], [-8.89, 3.89, 24.49], [-3.56, 5.03, 7.07], [-5.34, 1.21, 6.82], [-5.34, 3.82, 6.81], [-5.34, 2.52, 8.47], [-3.56, 3.76, 8.64], [-7.12, 1.26, 8.64], [-7.13, 0.0, 10.49], [-5.34, 1.26, 10.42], [-5.34, 3.78, 10.42], [-5.34, 2.52, 12.21], [-7.12, 3.78, 12.21], [-3.56, 1.26, 12.21], [-7.12, 0.0, 13.99], [-5.34, 1.26, 13.99], [-5.34, 3.78, 13.99], [-5.34, 2.52, 15.77], [-7.12, 3.78, 15.77], [-7.12, 1.26, 15.77], [-7.12, 0.0, 17.55], [-5.34, 1.26, 17.55], [-5.34, 3.78, 17.55], [-5.34, 2.52, 19.33], [-7.12, 3.78, 19.33], [-7.12, 1.26, 19.33], [-7.12, -0.0, 21.11], [-5.43, 1.35, 21.16], [-5.29, 3.86, 21.08], [-5.35, 2.47, 22.98], [-6.97, 3.79, 22.93], [-7.28, 1.25, 22.94], [-7.13, 5.04, 24.64], [-5.36, 1.15, 24.49], [-5.38, 3.76, 24.97], [-14.25, 5.03, 7.07], [-1.78, 1.21, 6.82], [-1.78, 3.82, 6.81], [-1.78, 2.52, 8.47], [-14.25, 3.76, 8.64], [-3.56, 1.26, 8.64], [-3.56, 0.0, 10.49], [-1.78, 1.26, 10.42], [-1.78, 3.78, 10.42], [-1.78, 2.52, 12.21], [-3.56, 3.78, 12.21], [0.0, 1.26, 12.21], [-3.56, 0.0, 13.99], [-1.78, 1.26, 13.99], [-1.78, 3.78, 13.99], [-1.78, 2.52, 15.77], [-3.56, 3.78, 15.77], [-3.56, 1.26, 15.77], [-3.56, 0.0, 17.55], [-1.78, 1.26, 17.55], [-1.78, 3.78, 17.55], [-1.78, 2.52, 19.33], [-3.56, 3.78, 19.33], [-3.56, 1.26, 19.33], [-3.56, 5.03, 21.07], [-1.7, 1.35, 21.16], [-1.83, 3.86, 21.08], [-1.77, 2.47, 22.98], [-3.56, 3.72, 22.99], [-3.56, 1.25, 22.79], [-3.56, 0.04, 24.51], [-1.77, 1.15, 24.49], [-1.74, 3.75, 24.97], [-10.69, 5.03, 7.07], [-12.47, 1.21, 6.82], [-12.47, 3.82, 6.81], [-12.47, 2.52, 8.47], [-10.69, 3.76, 8.64], [-14.25, 1.26, 8.64], [-0.0, 0.0, 10.49], [-12.47, 1.26, 10.42], [-12.47, 3.78, 10.42], [-12.47, 2.52, 12.21], [0.0, 3.78, 12.21], [-10.69, 1.26, 12.21], [0.0, 0.0, 13.99], [-12.47, 1.26, 13.99], [-12.47, 3.78, 13.99], [-12.47, 2.52, 15.77], [0.0, 3.78, 15.77], [0.0, 1.26, 15.77], [0.0, 0.0, 17.55], [-12.47, 1.26, 17.55], [-12.47, 3.78, 17.55], [-12.47, 2.52, 19.33], [0.0, 3.78, 19.33], [0.0, 1.26, 19.33], [-0.0, -0.0, 21.11], [-12.42, 1.18, 21.08], [-12.55, 3.69, 21.16], [-12.48, 2.56, 22.97], [-0.15, 3.79, 22.93], [-14.1, 1.25, 22.94], [0.0, 5.04, 24.64], [-12.5, 1.28, 24.97], [-12.48, 3.88, 24.49], [-14.24, 5.03, 39.17], [0.0, 2.51, 39.16], [-2.16, 1.25, 38.22], [-4.95, 1.25, 38.22], [-3.56, 3.77, 38.21], [-5.99, 3.77, 37.26], [-1.13, 3.78, 37.26], [-3.56, 2.51, 35.89], [-3.56, 5.03, 35.89], [-1.17, 1.25, 35.91], [-5.95, 1.25, 35.91], [-1.06, 3.77, 34.6], [-6.06, 3.77, 34.6], [-3.56, 3.77, 33.67], [-5.01, 1.25, 33.57], [-2.12, 1.26, 33.57], [0.0, 2.51, 32.59], [-0.0, 5.03, 32.59], [-2.08, 3.75, 31.6], [-5.05, 3.75, 31.6], [-3.56, 1.2, 31.55], [-6.08, 1.24, 30.52], [-1.05, 1.24, 30.52], [-3.56, 5.0, 29.35], [-3.56, 2.48, 29.37], [-1.22, 3.73, 29.19], [-5.91, 3.73, 29.2], [-1.1, 1.2, 28.03], [-6.03, 1.2, 28.03], [-3.56, 1.22, 27.08], [-4.79, 3.69, 26.96], [-2.34, 3.69, 26.96], [-7.12, 2.51, 39.17], [-7.12, 5.03, 39.16], [-9.29, 3.77, 38.22], [-12.08, 3.77, 38.22], [-10.69, 1.25, 38.21], [-13.12, 1.25, 37.26], [-8.26, 1.26, 37.26], [-10.69, 5.03, 35.89], [-10.69, 2.51, 35.89], [-8.3, 3.77, 35.91], [-13.07, 3.77, 35.91], [-8.19, 1.25, 34.6], [-13.19, 1.25, 34.6], [-10.68, 1.25, 33.67], [-12.13, 3.77, 33.57], [-9.25, 3.77, 33.57], [-7.12, 5.03, 32.59], [-7.13, 2.51, 32.59], [-9.2, 1.27, 31.6], [-12.17, 1.27, 31.6], [-10.69, 3.83, 31.55], [-13.2, 3.79, 30.52], [-8.17, 3.79, 30.52], [-10.69, 2.55, 29.37], [-10.69, 0.03, 29.35], [-8.34, 1.3, 29.2], [-13.03, 1.3, 29.2], [-8.22, 3.83, 28.03], [-13.15, 3.83, 28.03], [-10.69, 3.81, 27.08], [-11.92, 1.34, 26.96], [-9.46, 1.34, 26.96]], "largest_force_eV_per_A": 0.055}, "run_times": ["structure search with the learned potential PET-MAD and D3 (196 atoms): 459 s on 16 vCPUs (AMD EPYC).", "r²SCAN+rVV10 potentials and edges of a bulk crystal in our DFT code (3 atoms): 7 s on 16 vCPUs (Intel Xeon).", "HSE06 band edges of a bulk crystal in our DFT code (3 atoms): 8 s on 16 vCPUs (Intel Xeon).", "r²SCAN+rVV10 relaxation of a slab in our DFT code, 7 runs (64 to 196 atoms): 90 to 2,267 s each on 16 vCPUs (AMD EPYC, Intel Xeon).", "r²SCAN+rVV10 single point of a slab in our DFT code, 7 runs (64 to 196 atoms): 24 to 691 s each on 16 vCPUs (AMD EPYC, Intel Xeon)."]}